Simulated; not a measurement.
{"formula": "SrAu3Ga3", "space_group": "Pmmn", "property": "plasma frequency and Fermi velocity", "method": {"name": "r²SCAN", "program": "The DFT code and BoltzTraP2 26.3.1", "known_error": "In our tests on 28 metals, its plasma frequencies missed the measured ones by 13% in the median and were mostly too high, most of all in the magnets Fe and FeSn, at 1.7 and 2.6 times the measured."}, "notes": ["BoltzTraP2 interpolated the bands from 882 irreducible k-points. The sums over the Fermi surface are at 300 K, without spin–orbit coupling. The plasma frequency is Drude's, unscreened. All electrons are taken to have one mean free path λ, which isn't calculated. Correlations that make electrons heavier are left out."], "structure": {"origin_choice": 2, "cell": {"a": 4.436, "b": 7.248, "c": 8.738}, "sites": [["Sr", "2a", 0.25, 0.25, 0.2459], ["Au", "2b", 0.25, 0.75, 0.4417], ["Au", "4e", 0.25, 0.0308, 0.8996], ["Ga", "2b", 0.25, 0.75, 0.1136], ["Ga", "4e", 0.25, 0.0575, 0.6083]], "relaxed_in": "r²SCAN", "starting_structure": "a guess, made by putting other elements into another crystal's structure, and relaxing or resizing it with learned potentials"}, "values": {"plasma_frequency_eV": 4.77, "rms_fermi_velocity_1e5_m_per_s": 7.21, "resistivity_times_mean_free_path_1e-16_ohm_m2": 16.6, "lowest_plasma_frequency_eV": 4.29, "highest_plasma_frequency_eV": 5.44, "resistivity_times_mean_free_path_along_best_axis_1e-16_ohm_m2": 12.7, "resistivity_times_mean_free_path_along_worst_axis_1e-16_ohm_m2": 21.8}, "ground_state": {"method": "r²SCAN", "program": "dft", "energy_above_hull_meV_per_atom": 0, "magnetic_order": "none"}, "notes_on_the_results": {"notes": ["The plasma frequency is 5.44 eV along a, 4.50 along b and 4.29 along c, with a root mean square of 4.77. On their own k-mesh, these sums have 0.34 states per eV and atom at the Fermi level.", "The resistivity times λ is 12.7 × 10⁻¹⁶ Ω m² along a, 17.7 along b and 21.8 along c, with a harmonic mean of 16.6."]}, "run_times": {"this_property": ["r²SCAN single point with band energies, 7 runs (14 atoms, 168 k-points): from 15 s (bands at 60 k-points) to 43 s (bands at 882 k-points) on 16 vCPUs (AMD EPYC), summing to 3.0 min.", "BoltzTraP2, band interpolation and Boltzmann transport, 4 runs (14 atoms, 8 bands): from 5 s (60 irreducible k-points) to 9 s (882 irreducible k-points) on 4 vCPUs (AMD EPYC), summing to 28 s.", "Together these used 50 vCPU-minutes."]}}